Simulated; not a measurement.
{"formula": "LaPt2AuSi", "space_group": "P4/nmm", "property": "orbital make-up of the electronic states", "method": {"name": "r²SCAN, with Löwdin's projections of the states", "program": "our DFT code", "known_error": "In our tests on 61 crystals, our DFT code and VASP agreed within 0.05 eV on a centre and 1 point on a share nine times in ten, but another choice of orbitals often changes a share by 10 to 60% of itself, and typically moves a centre by 0.1 eV, or by 0.3 for an early metal's d and 0.7 for a metal's p."}, "notes": ["Our DFT code projects the states on free atoms' orbitals, made orthogonal by Löwdin's method, and our own script averages over energy, so counts and shares are approximate.", "A shell's centre is the mean energy of the middle 80% of its filled states, over all its element's atoms, and its marks are the means around their 10% and 90% points. Its count includes its share of the bonds, so a formally empty shell has one too.", "Energies are from the Fermi level, and states are counted down to −12 eV, or −17 for La 5d and Si 3p. A shell may have gaps between its marks, so its centre is a mean and needn't be a level. Weight in a distant band can pull a mark far out, and the centre too.", "Densities of states are of both spins, and are converged to about 5%, except beside narrow peaks and in dips. Those at the Fermi level are averaged over about 0.1 eV, so beside a steep edge they take in its tail.", "The rest of the states lies in shells that aren't named, such as most elements' outer s, or in no orbital, as between the atoms. Most metals' empty p shells aren't projected on, so their neighbours' counts and shares take in part of that weight.", "The d shell of La is wide enough to take in part of the neighbours' states, so its weight in the filled states and at the Fermi level can be too high.", "The f shell of La is empty in the free atom, so its count is mixed in from other states, and its weight in the filled states and at the Fermi level depends much on the projection.", "These states are calculated without spin–orbit coupling, which would split Au 5d and Pt 5d."], "structure": {"origin_choice": 2, "cell": {"a": 4.205, "c": 10.997}, "sites": [["La", "2c", 0.25, 0.25, 0.2525], ["Pt", "2a", 0.75, 0.25, 0], ["Pt", "2c", 0.25, 0.25, 0.6739], ["Au", "2b", 0.75, 0.25, 0.5], ["Si", "2c", 0.25, 0.25, 0.8856]], "relaxed_in": "r²SCAN", "starting_structure": "a guess, made by putting other elements into another crystal's structure, and relaxing or resizing it with learned potentials"}, "values": {"filled_shells": {"La 5d": {"electrons_per_atom": 2.0, "centre_eV": -3.38, "lower_mark_eV": -7.0, "upper_mark_eV": -0.4}, "La 4f": {"electrons_per_atom": 0.2, "centre_eV": -2.53, "lower_mark_eV": -5.4, "upper_mark_eV": -0.3}, "Pt 5d": {"electrons_per_atom": 9.0, "centre_eV": -3.98, "lower_mark_eV": -6.0, "upper_mark_eV": -2.2}, "Au 5d": {"electrons_per_atom": 9.7, "centre_eV": -4.59, "lower_mark_eV": -6.0, "upper_mark_eV": -2.6}, "Si 3p": {"electrons_per_atom": 2.8, "centre_eV": -4.43, "lower_mark_eV": -6.8, "upper_mark_eV": -0.8}}, "states_at_the_fermi_level_per_eV_per_atom": 0.46, "mean_states_per_eV_per_atom_in_ranges_from_the_fermi_level": {"−1.5 to 0 eV": 0.34, "−0.3 to 0 eV": 0.49, "0 to 0.3 eV": 0.47, "0 to 1.5 eV": 0.55}, "shares_at_the_fermi_level_percent": {"Pt 5d": 25, "La 5d": 24, "Si 3p": 15, "Au 5d": 5, "La 4f": 4, "the rest": 27}, "states_at_the_fermi_level_per_eV_per_atom_of_its_element": {"La 5d": 0.56, "La 4f": 0.081, "Pt 5d": 0.29, "Au 5d": 0.11, "Si 3p": 0.34}}, "ground_state": {"method": "r²SCAN", "program": "our DFT code", "energy_above_hull_meV_per_atom": 0, "magnetic_order": "none"}, "notes_on_the_results": {"notes": ["Within 1.5 eV of the Fermi level the density of states, per eV and atom and averaged over about 0.1 eV, is highest (0.70) at +1.00 eV. Within 1.5 eV of the Fermi level it is lowest (0.16) at −1.15 eV."]}, "run_times": {"this_property": ["Our DFT code, r²SCAN single point with density of states (10 atoms, 324 k-points, 1,536-point k-mesh for the density of states): 21 s on 16 vCPUs (AMD EPYC)."]}}